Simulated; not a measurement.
{"material": "I-42m V₃S(100) on F-43m AlSb(110)", "family": "metals on semiconductors and insulators", "design": {"substrate": "AlSb", "film": "V3S", "fit": 1}, "method": "One abrupt interface between two stoichiometric slabs in vacuum, at 0 K, with the film strained to the substrate. Indices are on the axes of each space group's standard setting. Each crystal was relaxed beforehand in r²SCAN+rVV10 in VASP. The learned potential PET-MAD ranked its faces and endings, and with D3 chose the arrangement, and but for magnetic metals and some other magnets set the film's thinning and inner displacements and each slab's far face, which DFT holds as they are. r²SCAN+rVV10 in our DFT code (PAW, 480 eV, dipole correction) relaxed up to 6 Å on each side of the interface, and the same atoms of each slab alone, for up to three pairs of endings. The values are those of the pair with the highest work of separation less the cost of its two cuts, which is the potential's less what the bare slabs gain in DFT. Band edges are those of the unstrained bulk crystals in HSE06, plus any spin–orbit shift from r²SCAN in VASP, lined up by the atoms' potentials in each slab's middle, and followed to the interface along any field there.", "check_against_measurements": {"summary": "The barriers were compared with published measurements on 249 pairs, whatever face was measured and with a pair's two barriers related by its measured gap, and were 0.45 eV off for electrons and 0.53 for holes (root mean square), with the largest misses on wide gaps. Their differences between two substrates under one metal beat predicting none, though for electrons only narrowly without the gaps of over 5 eV, but those between two metals on one substrate didn't: they were 0.44 eV off against 0.38, though 70% of those measured at 0.2 eV or more had the right sign. The works were compared with those of 62 pairs, mostly from liquid drops on ceramics or glass and then raised by 28% (the median by which the solid metals' calculated surface energies exceed their liquids' measured surface tensions), and were 0.76 J/m² too high on average, most of all on nitrides, SiC and diamond, and their differences were worse than predicting none (1.04 against 0.54 J/m²). The dipole is unchecked. Where two metals' barriers were calculated to differ by 0.65 eV or more, the measured difference was typically a third of that, so a ranking of metals is the calculation's, and may not hold in real contacts. The 25 electron barriers that were calculated at 0.6 eV or less, with 1.5 eV or more for holes, were 0.5 eV too low on average. About a fifth of the library was added after this comparison: most of its magnets, ordered alloys and semimetals, every crystal of over 24 atoms, and those with Pr, Nd or a noble gas. Eleven electron barriers with those metals, seven of them Cr's, were then 0.77 eV off, or 0.43 without Cr on BN, which was 2.2 eV too low. Three more were stopped unfinished.", "properties": {"electron barrier": {"bar": "missed, with an error in a change of substrate of 0.63 eV, against a bar of 0.40 and 1.31 for predicting no change", "least_change_taken_as_resolved": "0.65 eV"}, "hole barrier": {"bar": "missed, with an error in a change of substrate of 0.80 eV, against a bar of 0.40 and 1.71 for predicting no change", "least_change_taken_as_resolved": "0.8 eV"}}, "failed": {"a barrier's change between two metals on one substrate": "an error of 0.44 eV, against a bar of 0.40 and 0.38 for predicting no change", "work of separation": "an error in a change of 1.04 J/m², against a bar of 0.45 and 0.54 for predicting no change"}}, "known_limit": "Against measurements of liquid metals on crystals with a gap, this method's works of separation did worse than predicting no change. They are those of ideal, clean faces, and can be many times the measured ones, above all on diamond, SiC and nitrides. Our DFT code often warns that a k-mesh, which is shifted off Γ, lacks the crystal's symmetry. For 107 bulk crystals with that warning, the HSE06 gaps were within 0.1 eV of VASP's. Its effect on the slabs is untested.", "warnings": ["Nothing tests how far the two crystals would react in time, or whether this interface could be grown. Other faces, endings or oxygen contents can give very different values."], "substrate": {"formula": "AlSb", "space_group": "F-43m", "lattice_lengths_A": [6.165, 6.165, 6.165], "face": "(110)", "cells_in_the_ending": 1, "outer_planes_before_relaxing": "AlSb, AlSb at 2.2 Å", "on_the_relaxed_bare_face": "each element's outermost atom lies at a depth of 0.0 Å for Sb and 0.8 Å for Al", "hse06_gap_eV": 1.55, "r2scan_rvv10_gap_without_spin_orbit_coupling_eV": 1.45, "spin_orbit_coupling_included": true, "bare_ionisation_energy_eV": 5.07, "bare_electron_affinity_eV": 3.51}, "film": {"formula": "V3S", "space_group": "I-42m", "lattice_lengths_A": [9.382, 9.382, 4.521], "face": "(100)", "cells_in_the_ending": 1, "outer_planes_before_relaxing": "V₂S, V at 0.7 Å, V₂ at 1.1 Å, V₂S₂ at 2.0 Å", "on_the_relaxed_bare_face": "each element's outermost atom lies at a depth of 0.0 Å for S and 0.3 Å for V", "note": "The lattice lengths are the unstrained crystal's, and the bare levels the strained film's.", "bare_work_function_eV": 3.74}, "fit": "2 cells of V₃S(100) on 3 of AlSb(110), with [001] along [1-10], in 80.6 Å² and 162 atoms; the film is strained by −1.4% and −3.6% in the plane and +2.9% along its normal", "values": {"electron_barrier_eV": 0.76, "hole_barrier_eV": 0.79, "work_of_separation_J_per_m2": 1.82, "shortest_distance_across_A": 2.32, "interface_dipole_eV": -0.54}, "standard_errors": {"electron_barrier_eV": 0.15, "hole_barrier_eV": 0.15, "interface_dipole_eV": 0.15, "shortest_distance_across_A": 0.07}, "definitions": {"electron_barrier_eV": "The substrate's conduction edge less the Fermi level.", "hole_barrier_eV": "The Fermi level less the substrate's valence edge.", "work_of_separation_J_per_m2": "The energy to part the interface into two relaxed slabs, with the film still strained.", "shortest_distance_across_A": "The shortest distance between an atom of the substrate and one of the film.", "interface_dipole_eV": "How far joining raises the film's levels against the substrate's, from where a common vacuum level puts them.", "standard_errors": "Rough allowances for tied endings, a field in a slab, charge in r²SCAN's bands or a semimetal's gap on the k-mesh. They aren't statistical, and leave out the method's own error."}, "search": ["the learned potential PET-MAD, with D3's dispersion, relaxed 30 placings of 3 pairs of endings, and has a work of separation of 2.06 J/m² for this one", "AlSb ends, before relaxing and in one cell of its face, in AlSb, AlSb at 2.2 Å", "V₃S ends, before relaxing and in one cell of its face, in V₂S, V at 0.7 Å, V₂ at 1.1 Å, V₂S₂ at 2.0 Å"], "other_endings": ["in the same DFT with V₃S ending in V₂, V₂S₂ at 0.9 Å, V₂ at 1.7 Å, V at 2.2 Å, which ranks 0.03 J/m² behind: electron barrier 1.06 eV, hole barrier 0.50 eV, dipole −0.83 eV and work of separation 1.82 J/m², with a bare work function of 3.74 eV for V₃S and S–Al nearest across (its joined cell's furthest atom, of Al, moved 1.89 Å; less sure, for a rearranged joined cell and the start of a reaction or of mixing)", "in the same DFT with V₃S ending in V, V₂S at 0.6 Å, V₂S at 1.4 Å, V at 2.0 Å, which ranks 0.10 J/m² behind: electron barrier 1.01 eV, hole barrier 0.55 eV, dipole −0.88 eV and work of separation 1.67 J/m², with a bare work function of 3.64 eV for V₃S and V–Al nearest across (its joined cell's furthest atom, of Al, moved 1.63 Å; less sure, for a rearranged joined cell)", "another pair of endings ties with the first, in this ranking or in the potential's alone, so its values could have come first"], "bonding": "shortest distance across 2.32 Å (S–Al, the film's atom first); contacts within 1.17 times their covalent radii and 0.7 Å of both atoms' shortest: S–Al 2.5 per nm² at 2.32–2.41 Å, V–Al 13.6 per nm² at 2.50–3.19 Å, V–Sb 14.9 per nm² at 2.64–3.14 Å", "structure": {"cell_A": [[4.359, 0.0, 0.0], [0.0, 18.496, 0.0], [0.0, 0.0, 50.4]], "symbols": "Al Sb Al Sb Al Sb Al Sb Al Sb Al Sb Al Sb Al Sb Al Sb Al Sb Al Sb Al Sb Al Sb Al Sb Al Sb Al Sb Al Sb Al Sb Al Sb Al Sb Al Sb Al Sb Al Sb Al Sb Al Sb Al Sb Al Sb Al Sb Al Sb Al Sb Al Sb Al Sb Al Sb S V V V V V V V S S V V V V V S S V V V V V V V S S V V V V V S S V V V V V V V S S V V V V V S S V V V V V V V S S V V V V V S S V V V V V V V S S V V V V V S S V V V V V V V S S V V V V V S", "substrate_atoms": 66, "positions_from_the_learned_potential_A": [[4.35, 0.49, 7.38], [2.18, 1.73, 6.57], [2.18, 3.06, 8.9], [0.0, 4.61, 9.04], [4.36, 0.02, 11.2], [2.18, 1.57, 11.15], [2.18, 3.08, 13.35], [0.0, 4.62, 13.35], [0.0, 0.0, 15.53], [2.18, 1.54, 15.53], [2.18, 3.08, 17.71], [0.0, 4.62, 17.71], [0.0, 0.0, 19.89], [2.18, 1.54, 19.89], [2.18, 3.08, 22.07], [0.0, 4.62, 22.07], [0.0, 18.48, 24.21], [2.19, 1.49, 24.17], [2.35, 3.26, 26.1], [0.15, 4.73, 26.37], [4.28, 0.4, 28.12], [2.11, 1.87, 28.31], [4.35, 6.65, 7.38], [2.18, 7.9, 6.57], [2.18, 9.22, 8.9], [0.0, 10.77, 9.04], [4.36, 6.19, 11.2], [2.18, 7.74, 11.15], [2.18, 9.25, 13.35], [0.0, 10.79, 13.35], [0.0, 6.17, 15.53], [2.18, 7.71, 15.53], [2.18, 9.25, 17.71], [0.0, 10.79, 17.71], [0.0, 6.17, 19.89], [2.18, 7.71, 19.89], [2.18, 9.25, 22.07], [0.0, 10.79, 22.07], [4.33, 6.23, 24.2], [2.15, 7.73, 24.24], [2.16, 9.17, 26.46], [4.32, 10.72, 26.51], [4.1, 5.18, 29.01], [2.34, 7.56, 28.65], [4.35, 12.82, 7.38], [2.18, 14.06, 6.57], [2.18, 15.39, 8.9], [0.0, 16.94, 9.04], [4.36, 12.35, 11.2], [2.18, 13.9, 11.15], [2.18, 15.41, 13.35], [0.0, 16.95, 13.35], [0.0, 12.33, 15.53], [2.18, 13.87, 15.53], [2.18, 15.41, 17.71], [0.0, 16.95, 17.71], [0.0, 12.33, 19.89], [2.18, 13.87, 19.89], [2.18, 15.41, 22.07], [0.0, 16.95, 22.07], [4.33, 12.27, 24.31], [2.15, 13.82, 24.29], [2.14, 15.4, 26.43], [4.32, 16.92, 26.39], [3.84, 11.74, 28.95], [2.19, 14.37, 28.92], [0.84, 9.65, 43.83], [4.14, 12.9, 43.54], [1.88, 6.47, 43.53], [3.02, 9.66, 43.01], [1.88, 13.48, 42.6], [4.13, 5.88, 42.6], [0.84, 8.34, 41.78], [0.82, 11.01, 41.8], [3.0, 7.71, 41.83], [3.02, 11.64, 41.86], [1.86, 5.91, 40.83], [4.16, 13.44, 40.84], [3.01, 9.68, 40.44], [4.05, 6.95, 39.88], [1.97, 12.39, 39.89], [0.84, 9.69, 39.76], [3.01, 5.04, 39.0], [1.88, 7.82, 38.87], [4.14, 11.54, 38.86], [0.83, 14.3, 38.35], [4.05, 8.82, 37.88], [1.98, 10.53, 37.88], [3.01, 12.98, 36.98], [3.01, 6.38, 36.99], [0.83, 12.35, 36.98], [0.83, 7.0, 36.99], [4.05, 10.53, 36.09], [1.97, 8.83, 36.09], [0.83, 14.3, 35.62], [1.9, 11.57, 35.11], [4.14, 7.8, 35.1], [3.04, 4.97, 34.93], [0.82, 9.71, 34.29], [4.05, 12.42, 34.04], [2.0, 6.86, 34.09], [3.0, 9.67, 33.59], [1.82, 13.39, 33.07], [4.25, 5.91, 33.08], [0.85, 8.38, 32.37], [0.83, 10.94, 32.31], [3.05, 7.71, 32.26], [3.01, 11.59, 32.14], [2.07, 6.0, 30.99], [4.02, 13.43, 31.04], [2.81, 9.5, 30.78], [0.11, 7.4, 30.37], [1.71, 12.16, 30.34], [0.66, 9.95, 30.16], [0.84, 0.41, 43.83], [4.14, 3.66, 43.54], [1.88, 15.72, 43.53], [3.02, 0.42, 43.01], [1.88, 4.23, 42.6], [4.13, 15.12, 42.6], [0.84, 17.59, 41.78], [0.82, 1.76, 41.8], [3.0, 16.95, 41.83], [3.02, 2.39, 41.86], [1.86, 15.16, 40.83], [4.16, 4.19, 40.84], [3.01, 0.43, 40.44], [4.05, 16.2, 39.88], [1.97, 3.14, 39.89], [0.84, 0.44, 39.76], [3.01, 14.29, 39.0], [1.88, 17.07, 38.87], [4.14, 2.29, 38.86], [0.83, 5.05, 38.35], [4.05, 18.07, 37.88], [1.98, 1.28, 37.88], [3.01, 3.73, 36.98], [3.01, 15.63, 36.99], [0.83, 3.1, 36.98], [0.83, 16.25, 36.99], [4.05, 1.28, 36.09], [1.97, 18.08, 36.09], [0.83, 5.06, 35.62], [1.91, 2.32, 35.1], [4.14, 17.09, 35.11], [3.0, 14.24, 34.95], [0.82, 0.49, 34.24], [4.11, 3.11, 33.99], [1.97, 16.15, 34.12], [3.0, 0.42, 33.52], [1.95, 4.18, 33.03], [4.11, 15.14, 33.11], [0.75, 17.57, 32.36], [0.94, 1.75, 32.22], [2.93, 16.92, 32.12], [3.12, 2.35, 31.97], [1.79, 15.07, 31.44], [4.24, 4.28, 31.36], [2.94, 0.36, 30.81], [4.16, 15.96, 30.37], [1.97, 3.56, 30.38], [0.79, 18.09, 30.13]], "relaxed_positions_A": [[4.35, 0.49, 7.38], [2.18, 1.73, 6.57], [2.18, 3.06, 8.9], [0.0, 4.61, 9.04], [4.36, 0.02, 11.2], [2.18, 1.57, 11.15], [2.18, 3.08, 13.35], [0.0, 4.62, 13.35], [0.0, 0.0, 15.53], [2.18, 1.54, 15.53], [2.18, 3.08, 17.71], [0.0, 4.62, 17.71], [0.0, 0.0, 19.89], [2.18, 1.54, 19.89], [2.18, 3.08, 22.07], [0.0, 4.62, 22.07], [-0.02, 18.48, 24.23], [2.17, 1.51, 24.18], [2.32, 3.26, 26.14], [0.12, 4.74, 26.4], [4.23, 0.36, 28.22], [2.05, 1.87, 28.35], [4.35, 6.65, 7.38], [2.18, 7.9, 6.57], [2.18, 9.22, 8.9], [0.0, 10.77, 9.04], [4.36, 6.19, 11.2], [2.18, 7.74, 11.15], [2.18, 9.25, 13.35], [0.0, 10.79, 13.35], [0.0, 6.17, 15.53], [2.18, 7.71, 15.53], [2.18, 9.25, 17.71], [0.0, 10.79, 17.71], [0.0, 6.17, 19.89], [2.18, 7.71, 19.89], [2.18, 9.25, 22.07], [0.0, 10.79, 22.07], [4.34, 6.23, 24.22], [2.16, 7.73, 24.24], [2.16, 9.14, 26.49], [4.33, 10.7, 26.5], [4.13, 5.15, 29.07], [2.36, 7.51, 28.67], [4.35, 12.82, 7.38], [2.18, 14.06, 6.57], [2.18, 15.39, 8.9], [0.0, 16.94, 9.04], [4.36, 12.35, 11.2], [2.18, 13.9, 11.15], [2.18, 15.41, 13.35], [0.0, 16.95, 13.35], [0.0, 12.33, 15.53], [2.18, 13.87, 15.53], [2.18, 15.41, 17.71], [0.0, 16.95, 17.71], [0.0, 12.33, 19.89], [2.18, 13.87, 19.89], [2.18, 15.41, 22.07], [0.0, 16.95, 22.07], [4.32, 12.27, 24.31], [2.14, 13.84, 24.3], [2.08, 15.4, 26.49], [4.26, 16.93, 26.4], [3.9, 11.66, 28.97], [1.99, 14.34, 28.98], [0.87, 9.68, 43.9], [4.18, 12.92, 43.61], [1.91, 6.49, 43.6], [3.05, 9.69, 43.08], [1.92, 13.5, 42.67], [4.17, 5.9, 42.66], [0.88, 8.36, 41.85], [0.86, 11.03, 41.87], [3.04, 7.73, 41.9], [3.06, 11.66, 41.93], [1.9, 5.93, 40.9], [4.2, 13.46, 40.91], [3.05, 9.7, 40.5], [4.08, 6.97, 39.95], [2.01, 12.41, 39.96], [0.88, 9.71, 39.83], [3.05, 5.06, 39.07], [1.92, 7.85, 38.94], [4.18, 11.56, 38.93], [0.87, 14.32, 38.42], [4.09, 8.85, 37.95], [2.02, 10.55, 37.95], [3.05, 13.0, 37.05], [3.05, 6.4, 37.05], [0.87, 12.37, 37.05], [0.87, 7.03, 37.06], [4.09, 10.55, 36.16], [2.01, 8.85, 36.15], [0.87, 14.33, 35.69], [1.92, 11.58, 35.16], [4.18, 7.84, 35.16], [3.07, 4.99, 35.0], [0.85, 9.73, 34.33], [4.09, 12.45, 34.14], [2.02, 6.89, 34.19], [3.03, 9.7, 33.6], [1.86, 13.42, 33.15], [4.29, 5.93, 33.16], [0.88, 8.41, 32.38], [0.87, 10.96, 32.34], [3.1, 7.71, 32.34], [3.08, 11.65, 32.19], [2.08, 6.05, 31.08], [4.09, 13.46, 30.97], [2.86, 9.44, 30.78], [0.17, 7.4, 30.41], [1.78, 12.09, 30.38], [0.69, 9.95, 30.22], [0.87, 0.43, 43.9], [4.18, 3.68, 43.61], [1.91, 15.74, 43.6], [3.05, 0.44, 43.08], [1.92, 4.25, 42.67], [4.17, 15.14, 42.66], [0.88, 17.61, 41.85], [0.86, 1.78, 41.87], [3.04, 16.98, 41.9], [3.06, 2.41, 41.93], [1.9, 15.18, 40.9], [4.2, 4.21, 40.91], [3.05, 0.45, 40.5], [4.08, 16.22, 39.95], [2.01, 3.16, 39.96], [0.88, 0.46, 39.83], [3.05, 14.31, 39.07], [1.92, 17.09, 38.94], [4.18, 2.31, 38.93], [0.87, 5.07, 38.42], [4.09, 18.09, 37.95], [2.02, 1.3, 37.95], [3.05, 3.75, 37.05], [3.05, 15.65, 37.05], [0.87, 3.13, 37.05], [0.87, 16.27, 37.06], [4.09, 1.3, 36.16], [2.01, 18.1, 36.15], [0.87, 5.08, 35.69], [1.92, 2.34, 35.14], [4.19, 17.11, 35.15], [3.04, 14.3, 35.01], [0.87, 0.5, 34.28], [4.12, 3.14, 34.05], [2.0, 16.18, 34.18], [3.05, 0.46, 33.52], [1.97, 4.25, 33.07], [4.17, 15.14, 33.13], [0.77, 17.64, 32.36], [1.0, 1.8, 32.27], [2.95, 16.9, 32.17], [3.2, 2.37, 31.97], [1.8, 15.05, 31.52], [4.29, 4.35, 31.43], [3.01, 0.3, 30.85], [4.08, 15.94, 30.35], [1.91, 3.5, 30.45], [0.87, 17.93, 30.09]], "largest_force_eV_per_A": 0.061}, "run_times": ["structure search with the learned potential PET-MAD and D3 (162 atoms): 380 s on 16 vCPUs (AMD EPYC).", "r²SCAN+rVV10 potentials and edges of a bulk crystal in our DFT code (2 atoms): 8 s on 16 vCPUs (AMD EPYC).", "HSE06 band edges of a bulk crystal in our DFT code (2 atoms): 15 s on 16 vCPUs (AMD EPYC).", "r²SCAN+rVV10 relaxation of a slab in our DFT code, 7 runs (66 to 162 atoms): 87 to 2,669 s each on 16 vCPUs (Intel Xeon).", "r²SCAN+rVV10 single point of a slab in our DFT code, 3 runs (162 atoms): 161 to 214 s each on 60 vCPUs (AMD EPYC, Intel Xeon).", "r²SCAN+rVV10 single point of a slab in our DFT code, 4 runs (66 to 96 atoms): 72 to 275 s each on 16 vCPUs (Intel Xeon)."]}